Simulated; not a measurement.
{"series": "Adsorption of O on NHx-ended silicon nitride", "what_changes": "its form and face", "about": "These values are gathered from the members' own records, and the series may have further members that aren't given here. A pair of members is compared in the methods that have both. The methods disagree on it if two put it in opposite orders, each by more than any stated margin, and it's otherwise too close to tell if one is within that margin. Signs are counted likewise. A percentage is null where the mean size is within the margin. Agreement between methods doesn't show that they're right.", "quantities": [{"quantity": "adsorption energy, in eV", "methods_and_checks": ["Plane-wave PAW DFT, with one adsorbate in a periodic slab's cell. A learned potential proposed the poses, r²SCAN+rVV10 relaxed the best, and the other functionals took its lowest structure, which they relaxed again on metals and left as it was elsewhere, so another form may be lower in them. Each value is for the lowest structure found in which the adsorbate stays whole, counted from the clean slab and the free adsorbate, and is negative for binding. A member that reacted in every start, or in effect in its lowest structure, is missing. Reactions weren't searched for and no barrier was calculated, so a member with no remark on a lower product may be only metastable too. Members can also differ in their cell, as each one's coverage shows, and unlike surfaces in their slab's thickness and in how fully they're ended."], "members": [{"member": "β-Si₃N₄(0001) with 6.0 NH₂ and 6.0 NH per nm²", "note": "0.7 per nm²; O bonded to the surface's N at 1.40 Å, hydrogen-bonded; the search also met a lower product of a reaction, at -3.13 eV in r²SCAN+rVV10; its class is unchecked against measurements", "r²SCAN+rVV10": -2.35, "rev-vdW-DF2": -2.74, "RPBE-D3": -2.43, "HSE06-D3": -2.25, "ωB97M-V": -2.23}, {"member": "β-Si₃N₄(10-10) with 4.5 NH₂ and 4.5 NH per nm²", "note": "0.8 per nm²; O bonded to the surface's Si at 1.68 Å, with 1 Si–N bond of the slab opened, reaching below the outermost atoms; the search also met a lower product of a reaction, at -3.42 eV in r²SCAN+rVV10; its class is unchecked against measurements", "r²SCAN+rVV10": -2.85, "rev-vdW-DF2": -3.17, "RPBE-D3": -2.78, "HSE06-D3": -2.61, "ωB97M-V": -2.82}, {"member": "amorphous Si₃N₄ with 4.3 NH₂ and 4.3 NH per nm²", "note": "0.9 per nm²; O bonded to the surface's Si at 1.67 Å, with 1 Si–N bond of the slab opened, reaching below the outermost atoms; counted from a metastable form of the clean slab; its class is unchecked against measurements", "r²SCAN+rVV10": -3.48, "rev-vdW-DF2": -3.78, "RPBE-D3": -3.38, "HSE06-D3": -3.33, "ωB97M-V": -3.42}], "agreement": {"margin": 0.05, "all methods": {"on_each_member's_sign": {"agree": 3, "disagree": 0}, "on_each_pair's_order": {"agree": 3, "disagree": 0}}, "rev-vdW-DF2 against r²SCAN+rVV10": {"on_each_member's_sign": {"agree": 3, "disagree": 0}, "on_each_pair's_order": {"agree": 3, "disagree": 0}, "mean_difference": -0.337, "mean_absolute_difference_as_percent_of_the_mean_size": 11.6, "mean_absolute_difference_in_changes_between_members_as_percent_of_their_mean_size": 8.0}, "RPBE-D3 against r²SCAN+rVV10": {"on_each_member's_sign": {"agree": 3, "disagree": 0}, "on_each_pair's_order": {"agree": 3, "disagree": 0}, "mean_difference": 0.03, "mean_absolute_difference_as_percent_of_the_mean_size": 2.9, "mean_absolute_difference_in_changes_between_members_as_percent_of_their_mean_size": 15.9}, "HSE06-D3 against r²SCAN+rVV10": {"on_each_member's_sign": {"agree": 3, "disagree": 0}, "on_each_pair's_order": {"agree": 3, "disagree": 0}, "mean_difference": 0.163, "mean_absolute_difference_as_percent_of_the_mean_size": 5.6, "mean_absolute_difference_in_changes_between_members_as_percent_of_their_mean_size": 12.4}, "ωB97M-V against r²SCAN+rVV10": {"on_each_member's_sign": {"agree": 3, "disagree": 0}, "on_each_pair's_order": {"agree": 3, "disagree": 0}, "mean_difference": 0.07, "mean_absolute_difference_as_percent_of_the_mean_size": 2.4, "mean_absolute_difference_in_changes_between_members_as_percent_of_their_mean_size": 8.0}}}]}